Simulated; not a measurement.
{"material": "Pnma PtGe(001) on Pcca BiGaO₃(001)", "family": "metals on semiconductors and insulators", "design": {"substrate": "BiGaO3", "film": "PtGe", "fit": 1}, "method": "One abrupt interface between two stoichiometric slabs in vacuum, at 0 K, with the film strained to the substrate. Indices are on the axes of each space group's standard setting. Each crystal was relaxed beforehand in r²SCAN+rVV10 in VASP. The learned potential PET-MAD ranked its faces and endings, and with D3 chose the arrangement, and but for magnetic metals and some other magnets set the film's thinning and inner displacements and each slab's far face, which DFT holds as they are. r²SCAN+rVV10 in our DFT code (PAW, 480 eV, dipole correction) relaxed up to 6 Å on each side of the interface, and the same atoms of each slab alone, for up to three pairs of endings. The values are those of the pair with the highest work of separation less the cost of its two cuts, which is the potential's less what the bare slabs gain in DFT. Band edges are those of the unstrained bulk crystals in HSE06, plus any spin–orbit shift from r²SCAN in VASP, lined up by the atoms' potentials in each slab's middle, and followed to the interface along any field there.", "check_against_measurements": {"summary": "The barriers were compared with published measurements on 249 pairs, whatever face was measured and with a pair's two barriers related by its measured gap, and were 0.45 eV off for electrons and 0.53 for holes (root mean square), with the largest misses on wide gaps. Their differences between two substrates under one metal beat predicting none, though for electrons only narrowly without the gaps of over 5 eV, but those between two metals on one substrate didn't: they were 0.44 eV off against 0.38, though 70% of those measured at 0.2 eV or more had the right sign. The works were compared with those of 62 pairs, mostly from liquid drops on ceramics or glass and then raised by 28% (the median by which the solid metals' calculated surface energies exceed their liquids' measured surface tensions), and were 0.76 J/m² too high on average, most of all on nitrides, SiC and diamond, and their differences were worse than predicting none (1.04 against 0.54 J/m²). The dipole is unchecked. Where two metals' barriers were calculated to differ by 0.65 eV or more, the measured difference was typically a third of that, so a ranking of metals is the calculation's, and may not hold in real contacts. The 25 electron barriers that were calculated at 0.6 eV or less, with 1.5 eV or more for holes, were 0.5 eV too low on average. About a fifth of the library was added after this comparison: most of its magnets, ordered alloys and semimetals, every crystal of over 24 atoms, and those with Pr, Nd or a noble gas. Eleven electron barriers with those metals, seven of them Cr's, were then 0.77 eV off, or 0.43 without Cr on BN, which was 2.2 eV too low. Three more were stopped unfinished.", "properties": {"electron barrier": {"bar": "missed, with an error in a change of substrate of 0.63 eV, against a bar of 0.40 and 1.31 for predicting no change", "least_change_taken_as_resolved": "0.65 eV"}, "hole barrier": {"bar": "missed, with an error in a change of substrate of 0.80 eV, against a bar of 0.40 and 1.71 for predicting no change", "least_change_taken_as_resolved": "0.8 eV"}}, "failed": {"a barrier's change between two metals on one substrate": "an error of 0.44 eV, against a bar of 0.40 and 0.38 for predicting no change", "work of separation": "an error in a change of 1.04 J/m², against a bar of 0.45 and 0.54 for predicting no change"}}, "known_limit": "Against measurements of liquid metals on crystals with a gap, this method's works of separation did worse than predicting no change. They are those of ideal, clean faces, and can be many times the measured ones, above all on diamond, SiC and nitrides.", "warnings": ["Nothing tests how far the two crystals would react in time, or whether this interface could be grown. Other faces, endings or oxygen contents can give very different values."], "caution": "Some of these results are doubtful; see the notes after them.", "substrate": {"formula": "BiGaO3", "space_group": "Pcca", "lattice_lengths_A": [5.413, 5.143, 9.878], "face": "(001)", "cells_in_the_ending": 1, "outer_planes_before_relaxing": "O, BiGa at 1.2 Å, O₂ at 2.0 Å, O₂ at 3.0 Å (the cut goes through a plane of O₂, and leaves it partly filled, with O)", "on_the_relaxed_bare_face": "each element's outermost atom lies at a depth of 0.0 Å for O, 1.0 Å for Bi and 1.3 Å for Ga", "hse06_gap_eV": 2.94, "r2scan_rvv10_gap_without_spin_orbit_coupling_eV": 2.34, "spin_orbit_coupling_included": true, "bare_ionisation_energy_eV": 7.15, "bare_electron_affinity_eV": 4.2}, "film": {"formula": "PtGe", "space_group": "Pnma", "lattice_lengths_A": [5.757, 3.713, 6.092], "face": "(001)", "cells_in_the_ending": 1, "outer_planes_before_relaxing": "Ge, Pt at 0.6 Å, Pt at 1.3 Å, Ge at 2.0 Å", "on_the_relaxed_bare_face": "each element's outermost atom lies at a depth of 0.0 Å for Ge and 1.2 Å for Pt", "note": "The lattice lengths are the unstrained crystal's, and the bare levels the strained film's.", "bare_work_function_eV": 4.77}, "fit": "4 cells of PtGe(001) on 3 of BiGaO₃(001), with [010] along [1-10], in 83.5 Å² and 184 atoms; the film is strained by +1.9% and −4.1% in the plane and +1.6% along its normal", "values": {"electron_barrier_eV": 0.27, "hole_barrier_eV": 2.67, "work_of_separation_J_per_m2": 0.82, "shortest_distance_across_A": 1.81, "interface_dipole_eV": 0.3}, "standard_errors": {}, "definitions": {"electron_barrier_eV": "The substrate's conduction edge less the Fermi level.", "hole_barrier_eV": "The Fermi level less the substrate's valence edge.", "work_of_separation_J_per_m2": "The energy to part the interface into two relaxed slabs, with the film still strained.", "shortest_distance_across_A": "The shortest distance between an atom of the substrate and one of the film.", "interface_dipole_eV": "How far joining raises the film's levels against the substrate's, from where a common vacuum level puts them."}, "search": ["the learned potential PET-MAD, with D3's dispersion, relaxed 32 placings, and has a work of separation of 0.93 J/m² for this one", "BiGaO₃ ends, before relaxing and in one cell of its face, in O, BiGa at 1.2 Å, O₂ at 2.0 Å, O₂ at 3.0 Å (the cut goes through a plane of O₂, and leaves it partly filled, with O)", "PtGe ends, before relaxing and in one cell of its face, in Ge, Pt at 0.6 Å, Pt at 1.3 Å, Ge at 2.0 Å"], "other_endings": [], "bonding": "shortest distance across 1.81 Å (Ge–O, the film's atom first); contacts within 1.17 times their covalent radii and 0.7 Å of both atoms' shortest: Ge–O 2.4 per nm² at 1.81–1.83 Å, Ge–Ga 1.2 per nm² at 2.52 Å, Ge–Bi 1.2 per nm² at 3.08 Å", "structure": {"cell_A": [[5.143, 5.413, 0.0], [-10.286, 5.413, 0.0], [0.0, 0.0, 46.08]], "symbols": "O Ga Bi O O O O Bi Ga O O Ga Bi O O O O Bi Ga O O Ga Bi O O O O Bi Ga O O Ga Bi O O O O Bi Ga O O Ga Bi O O O O Bi Ga O O Ga Bi O O O O Bi Ga O O Ga Bi O O O O Bi Ga O O Ga Bi O O O O Bi Ga O O Ga Bi O O O O Bi Ga O O Ga Bi O O O O Bi Ga O O Ga Bi O O O O Bi Ga O O Ga Bi O O O O Bi Ga O Ge Pt Pt Ge Ge Pt Pt Ge Ge Pt Pt Ge Ge Pt Pt Ge Ge Pt Pt Ge Ge Pt Pt Ge Ge Pt Pt Ge Ge Pt Pt Ge Ge Pt Pt Ge Ge Pt Pt Ge Ge Pt Pt Ge Ge Pt Pt Ge Ge Pt Pt Ge Ge Pt Pt Ge Ge Pt Pt Ge Ge Pt Pt Ge", "substrate_atoms": 120, "positions_from_the_learned_potential_A": [[-1.75, 8.44, 6.76], [-2.43, 7.45, 8.1], [-5.42, 9.56, 7.77], [-4.23, 7.59, 8.42], [-1.51, 5.96, 8.69], [-1.52, 8.67, 9.38], [-4.26, 10.26, 9.88], [-5.22, 6.75, 10.19], [-7.83, 4.16, 10.53], [-3.26, 8.09, 11.54], [-1.83, 5.4, 11.6], [-2.57, 6.77, 12.65], [-5.14, 9.47, 12.92], [-3.96, 5.93, 13.54], [-1.19, 7.61, 13.54], [-6.33, 4.9, 14.55], [-3.96, 8.63, 14.55], [-5.14, 6.77, 15.17], [-2.57, 9.47, 15.44], [-1.85, 8.12, 16.51], [-3.29, 5.41, 16.51], [-2.57, 6.77, 17.59], [-5.14, 9.47, 17.86], [-3.96, 7.61, 18.48], [-1.19, 5.93, 18.48], [-1.19, 8.63, 19.49], [-9.1, 4.9, 19.49], [-5.14, 6.77, 20.11], [-2.57, 9.47, 20.37], [-3.23, 8.13, 21.5], [-1.88, 5.33, 21.56], [-2.48, 6.81, 22.55], [-4.95, 9.54, 22.84], [-3.73, 5.92, 23.62], [-0.98, 7.52, 23.39], [-6.22, 4.95, 24.5], [-3.72, 8.64, 24.44], [-5.19, 6.93, 25.09], [-7.71, 4.32, 25.49], [-3.51, 5.68, 26.16], [-6.89, 8.44, 6.76], [-7.58, 7.45, 8.1], [-0.27, 4.15, 7.77], [0.92, 2.18, 8.42], [-6.65, 5.96, 8.69], [-6.67, 8.67, 9.38], [0.88, 4.85, 9.88], [-0.08, 1.34, 10.19], [2.45, 4.16, 10.53], [1.88, 2.68, 11.54], [-6.97, 5.4, 11.6], [-7.71, 6.77, 12.65], [0.0, 4.06, 12.92], [-9.1, 5.93, 13.54], [-6.33, 7.61, 13.54], [3.96, 4.9, 14.55], [1.19, 3.22, 14.55], [0.0, 1.35, 15.17], [2.57, 4.06, 15.44], [-7.0, 8.12, 16.51], [-8.43, 5.41, 16.51], [-7.71, 6.77, 17.59], [0.0, 4.06, 17.86], [1.19, 2.19, 18.48], [-6.33, 5.93, 18.48], [-6.33, 8.63, 19.49], [1.19, 4.9, 19.49], [0.0, 1.35, 20.11], [2.57, 4.06, 20.37], [1.81, 2.71, 21.43], [-6.99, 5.4, 21.46], [-7.65, 6.83, 22.5], [0.07, 4.04, 22.79], [-8.97, 5.98, 23.42], [-6.1, 7.55, 23.19], [4.23, 4.8, 24.62], [1.47, 3.21, 24.31], [0.28, 1.4, 25.17], [2.45, 4.66, 24.84], [-8.41, 5.88, 26.17], [-1.75, 3.03, 6.76], [-2.43, 2.04, 8.1], [-5.42, 4.15, 7.77], [0.92, 7.59, 8.42], [3.63, 5.96, 8.69], [-1.52, 3.26, 9.38], [-4.26, 4.85, 9.88], [-0.08, 6.75, 10.19], [-2.69, 4.16, 10.53], [-3.26, 2.68, 11.54], [3.31, 5.4, 11.6], [2.57, 6.77, 12.65], [-5.14, 4.06, 12.92], [1.19, 5.93, 13.54], [-1.19, 2.19, 13.54], [-1.19, 4.9, 14.55], [-3.96, 3.22, 14.55], [0.0, 6.77, 15.17], [-2.57, 4.06, 15.44], [-1.85, 2.71, 16.51], [1.85, 5.41, 16.51], [2.57, 6.77, 17.59], [-5.14, 4.06, 17.86], [-3.96, 2.19, 18.48], [3.96, 5.93, 18.48], [-1.19, 3.22, 19.49], [-3.96, 4.9, 19.49], [0.0, 6.77, 20.11], [-2.57, 4.06, 20.37], [-3.37, 2.69, 21.41], [3.22, 5.37, 21.55], [-2.51, 1.46, 22.49], [-5.22, 4.05, 22.83], [1.55, 5.98, 23.77], [-1.02, 2.27, 23.15], [-0.99, 4.9, 24.6], [-3.8, 3.23, 24.39], [0.13, 6.86, 25.25], [-2.78, 4.68, 24.8], [1.82, 5.43, 26.38], [-0.65, 5.05, 39.32], [-6.89, 8.98, 38.47], [1.4, 5.59, 38.07], [1.28, 3.04, 37.36], [0.25, 6.83, 36.21], [0.12, 4.26, 35.51], [-1.81, 6.29, 34.9], [2.16, 4.84, 34.21], [-0.63, 5.07, 33.09], [3.33, 3.51, 32.33], [1.52, 5.59, 31.89], [1.32, 2.81, 31.05], [0.4, 6.74, 30.05], [0.24, 4.26, 29.36], [-1.64, 6.48, 28.81], [2.23, 4.97, 28.11], [-4.51, 9.11, 39.32], [-0.46, 7.63, 38.47], [-7.6, 4.24, 38.07], [-2.58, 7.1, 37.36], [-8.75, 5.48, 36.21], [-3.73, 8.32, 35.51], [4.62, 4.93, 34.9], [-1.7, 8.9, 34.21], [-4.51, 9.09, 33.09], [-0.48, 7.6, 32.4], [-7.58, 4.23, 31.87], [-2.64, 7.22, 31.01], [-8.35, 4.9, 29.6], [-3.92, 8.04, 28.78], [4.68, 4.96, 28.84], [-1.69, 8.82, 27.67], [-3.22, 2.35, 39.32], [-9.46, 6.27, 38.47], [-1.17, 2.89, 38.07], [3.85, 5.75, 37.36], [-2.32, 4.13, 36.21], [-2.45, 1.56, 35.51], [-4.38, 3.58, 34.9], [-0.41, 2.14, 34.21], [-3.18, 2.39, 33.08], [0.76, 0.84, 32.53], [-1.11, 2.97, 31.82], [3.99, 5.67, 31.11], [-2.29, 4.19, 29.92], [-2.32, 1.64, 29.41], [-4.51, 3.43, 28.81], [-0.44, 2.27, 27.99], [-7.08, 6.41, 39.32], [-3.03, 4.92, 38.47], [-5.03, 6.95, 38.07], [-5.15, 4.39, 37.36], [-6.18, 8.19, 36.21], [-6.31, 5.62, 35.51], [2.05, 2.23, 34.9], [-4.27, 6.2, 34.21], [-7.06, 6.38, 33.1], [-3.11, 4.97, 32.31], [-5.03, 6.96, 31.77], [-5.23, 4.47, 31.0], [-6.24, 8.1, 29.74], [-6.09, 5.72, 28.81], [-8.44, 7.25, 28.86], [-3.78, 5.66, 27.94]], "relaxed_positions_A": [[-1.75, 8.44, 6.76], [-2.43, 7.45, 8.1], [-5.42, 9.56, 7.77], [-4.23, 7.59, 8.42], [-1.51, 5.96, 8.69], [-1.52, 8.67, 9.38], [-4.26, 10.26, 9.88], [-5.22, 6.75, 10.19], [-7.83, 4.16, 10.53], [-3.26, 8.09, 11.54], [-1.83, 5.4, 11.6], [-2.57, 6.77, 12.65], [-5.14, 9.47, 12.92], [-3.96, 5.93, 13.54], [-1.19, 7.61, 13.54], [-6.33, 4.9, 14.55], [-3.96, 8.63, 14.55], [-5.14, 6.77, 15.17], [-2.57, 9.47, 15.44], [-1.85, 8.12, 16.51], [-3.29, 5.41, 16.51], [-2.57, 6.77, 17.59], [-5.14, 9.47, 17.86], [-3.96, 7.61, 18.48], [-1.19, 5.93, 18.48], [-1.19, 8.63, 19.49], [-9.1, 4.9, 19.49], [-5.14, 6.77, 20.11], [-2.57, 9.47, 20.37], [-3.22, 8.12, 21.49], [-1.89, 5.34, 21.54], [-2.48, 6.82, 22.55], [-4.93, 9.52, 22.86], [-3.73, 5.93, 23.61], [-0.95, 7.52, 23.35], [-6.19, 4.93, 24.52], [-3.71, 8.64, 24.45], [-5.28, 6.94, 25.1], [-7.69, 4.3, 25.54], [-3.6, 5.72, 26.16], [-6.89, 8.44, 6.76], [-7.58, 7.45, 8.1], [-0.27, 4.15, 7.77], [0.92, 2.18, 8.42], [-6.65, 5.96, 8.69], [-6.67, 8.67, 9.38], [0.88, 4.85, 9.88], [-0.08, 1.34, 10.19], [2.45, 4.16, 10.53], [1.88, 2.68, 11.54], [-6.97, 5.4, 11.6], [-7.71, 6.77, 12.65], [0.0, 4.06, 12.92], [-9.1, 5.93, 13.54], [-6.33, 7.61, 13.54], [3.96, 4.9, 14.55], [1.19, 3.22, 14.55], [0.0, 1.35, 15.17], [2.57, 4.06, 15.44], [-7.0, 8.12, 16.51], [-8.43, 5.41, 16.51], [-7.71, 6.77, 17.59], [0.0, 4.06, 17.86], [1.19, 2.19, 18.48], [-6.33, 5.93, 18.48], [-6.33, 8.63, 19.49], [1.19, 4.9, 19.49], [0.0, 1.35, 20.11], [2.57, 4.06, 20.37], [1.81, 2.72, 21.41], [-6.98, 5.41, 21.42], [-7.65, 6.83, 22.46], [0.04, 4.07, 22.8], [-8.98, 5.98, 23.37], [-6.1, 7.52, 23.16], [4.24, 4.76, 24.62], [1.46, 3.24, 24.3], [0.33, 1.4, 25.16], [2.46, 4.67, 24.83], [-8.29, 5.96, 26.07], [-1.75, 3.03, 6.76], [-2.43, 2.04, 8.1], [-5.42, 4.15, 7.77], [0.92, 7.59, 8.42], [3.63, 5.96, 8.69], [-1.52, 3.26, 9.38], [-4.26, 4.85, 9.88], [-0.08, 6.75, 10.19], [-2.69, 4.16, 10.53], [-3.26, 2.68, 11.54], [3.31, 5.4, 11.6], [2.57, 6.77, 12.65], [-5.14, 4.06, 12.92], [1.19, 5.93, 13.54], [-1.19, 2.19, 13.54], [-1.19, 4.9, 14.55], [-3.96, 3.22, 14.55], [0.0, 6.77, 15.17], [-2.57, 4.06, 15.44], [-1.85, 2.71, 16.51], [1.85, 5.41, 16.51], [2.57, 6.77, 17.59], [-5.14, 4.06, 17.86], [-3.96, 2.19, 18.48], [3.96, 5.93, 18.48], [-1.19, 3.22, 19.49], [-3.96, 4.9, 19.49], [0.0, 6.77, 20.11], [-2.57, 4.06, 20.37], [-3.38, 2.69, 21.39], [3.23, 5.39, 21.5], [-2.51, 1.46, 22.46], [-5.2, 4.07, 22.84], [1.58, 5.99, 23.75], [-1.01, 2.28, 23.08], [-1.01, 4.93, 24.6], [-3.77, 3.25, 24.37], [0.17, 6.89, 25.24], [-2.81, 4.73, 24.83], [1.83, 5.48, 26.36], [-0.64, 5.03, 39.32], [-6.88, 8.96, 38.46], [1.41, 5.57, 38.06], [1.29, 3.02, 37.36], [0.26, 6.81, 36.21], [0.13, 4.24, 35.51], [-1.8, 6.26, 34.89], [2.17, 4.82, 34.2], [-0.6, 5.03, 33.09], [3.33, 3.51, 32.43], [1.52, 5.59, 31.85], [1.34, 2.81, 31.12], [0.38, 6.74, 30.08], [0.28, 4.23, 29.39], [-1.64, 6.37, 28.83], [2.2, 5.04, 28.1], [-4.5, 9.09, 39.32], [-0.45, 7.61, 38.46], [-7.59, 4.22, 38.06], [-2.57, 7.08, 37.36], [-8.74, 5.46, 36.21], [-3.72, 8.3, 35.51], [4.63, 4.91, 34.89], [-1.69, 8.88, 34.2], [-4.49, 9.05, 33.06], [-0.51, 7.6, 32.44], [-7.56, 4.23, 31.8], [-2.6, 7.15, 31.06], [-8.39, 4.86, 29.55], [-3.92, 7.94, 28.93], [4.66, 4.99, 28.83], [-1.71, 8.75, 27.71], [-3.21, 2.32, 39.32], [-9.45, 6.25, 38.46], [-1.16, 2.87, 38.06], [3.86, 5.73, 37.36], [-2.31, 4.1, 36.21], [-2.44, 1.53, 35.51], [-4.37, 3.56, 34.89], [-0.4, 2.12, 34.2], [-3.15, 2.34, 33.09], [0.77, 0.81, 32.55], [-1.1, 2.96, 31.79], [4.0, 5.64, 31.14], [-2.29, 4.15, 29.94], [-2.33, 1.62, 29.46], [-4.5, 3.38, 28.79], [-0.46, 2.25, 28.01], [-7.07, 6.38, 39.32], [-3.02, 4.9, 38.46], [-5.02, 6.93, 38.06], [-5.14, 4.37, 37.36], [-6.17, 8.16, 36.21], [-6.3, 5.59, 35.51], [2.06, 2.2, 34.89], [-4.26, 6.18, 34.2], [-7.02, 6.37, 33.08], [-3.13, 4.96, 32.4], [-5.05, 6.96, 31.65], [-5.16, 4.37, 31.04], [-6.29, 8.13, 29.65], [-6.07, 5.67, 29.0], [-8.49, 7.21, 28.94], [-3.81, 5.61, 27.95]], "largest_force_eV_per_A": 0.072}, "notes_on_the_results": {"warnings": ["BiGaO₃'s bare levels, and so the dipole, are those of its partly filled plane, and may be far from a real surface's. So may the line-up, where the crystals hardly bond."]}, "run_times": ["structure search with the learned potential PET-MAD and D3 (184 atoms): 438 s on 16 vCPUs (AMD EPYC).", "r²SCAN+rVV10 potentials and edges of a bulk crystal in our DFT code (20 atoms): 7 s on 16 vCPUs (AMD EPYC).", "HSE06 band edges of a bulk crystal in our DFT code (20 atoms): 26 s on 60 vCPUs (AMD EPYC).", "r²SCAN+rVV10 relaxation of a slab in our DFT code, 3 runs (64 to 184 atoms): 224 to 837 s each on 16 vCPUs (Intel Xeon).", "r²SCAN+rVV10 single point of a slab in our DFT code (184 atoms): 612 s on 60 vCPUs (AMD EPYC).", "r²SCAN+rVV10 single point of a slab in our DFT code, 2 runs (64 to 120 atoms): 149 to 232 s each on 16 vCPUs (AMD EPYC, Intel Xeon)."]}